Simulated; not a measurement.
{"formula": "Sr6Mg2N", "space_group": "Fm-3m", "property": "Bader charges", "method": {"name": "r²SCAN, with Bader's analysis of the density", "program": "our DFT code", "known_error": "In our tests on over 100 crystals, our DFT code's and VASP's mean charges of an element differed by 0.01 e in the median, and by about 0.3 e at most, in perchlorates, where our DFT code's match a calculation with all the electrons."}, "notes": ["A Bader charge is not an oxidation state: in a salt it's usually smaller, and in an alloy it also counts how the atoms share the space.", "Our own script averages the atoms' charges, and gives any maximum of the density on a bond between two like atoms of a non-metal or metalloid to those atoms.", "Electrons between the atoms, as in an electride, count as an atom's unless the density has a maximum there."], "caution": "The crystal's structure or ground state is in some doubt; see the notes after the results.", "structure": {"cell": {"a": 11.061}, "sites": [["Sr", "24e", 0.2351, 0, 0], ["Mg", "8c", 0.25, 0.25, 0.25], ["N", "4a", 0, 0, 0]], "relaxed_in": "r²SCAN", "starting_structure": "a guess, made by putting other elements into another crystal's structure, and relaxing or resizing it with learned potentials"}, "values": {"mean_charges_e": {"Sr": 1.11, "Mg": -2.07, "N": -2.05}, "mean_basin_volumes_Å3": {"Sr": 27.4, "Mg": 70.7, "N": 21.9}, "electrons_outside_the_atoms_per_formula_unit": 0.45}, "ground_state": {"method": "r²SCAN", "program": "our DFT code", "energy_above_hull_meV_per_atom": 7, "magnetic_order": "ferromagnetic"}, "notes_on_the_results": {"notes": ["The density has maxima away from the nuclei, whose 0.45 electrons per formula unit belong to no atom.", "The basins leave out 3% of the cell, where the density is under 0.001 electrons per bohr³ or belongs to no atom.", "The remaining notes are on the crystal's structure and ground state.", "DFT often gives a metal weak moments that the real one lacks, so this one's may not be real."]}, "run_times": {"this_property": ["Our DFT code, r²SCAN single point with Bader charges, 2 runs (9 atoms, 7×7×7 k-mesh, spin-polarised): 42 to 56 s each on 4 vCPUs (AMD EPYC)."]}}